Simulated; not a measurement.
{"formula": "Sr4Ag3Au5", "space_group": "Pm", "property": "orbital make-up of the electronic states", "method": {"name": "r²SCAN, with Löwdin's projections of the states", "program": "our DFT code", "known_error": "In our tests on 61 crystals, our DFT code and VASP agreed within 0.05 eV on a centre and 1 point on a share nine times in ten, but another choice of orbitals often changes a share by 10 to 60% of itself, and typically moves a centre by 0.1 eV, or by 0.3 for an early metal's d and 0.7 for a metal's p."}, "notes": ["Our DFT code projects the states on free atoms' orbitals, made orthogonal by Löwdin's method, and our own script averages over energy, so counts and shares are approximate.", "A shell's centre is the mean energy of the middle 80% of its filled states, over all its element's atoms, and its marks are the means around their 10% and 90% points. Its count includes its share of the bonds, so a formally empty shell has one too.", "Energies are from the Fermi level, and states are counted down to −12 eV. A shell may have gaps between its marks, so its centre is a mean and needn't be a level. Weight in a distant band can pull a mark far out, and the centre too.", "Densities of states are of both spins, and are converged to about 5%, except beside narrow peaks and in dips. Those at the Fermi level are averaged over about 0.1 eV, so beside a steep edge they take in its tail.", "The empty d shell of Sr is projected on for the shares, and not for the counts.", "The d shell of Sr is wide enough to take in part of the neighbours' states, so its weight at the Fermi level can be too high.", "These states are calculated without spin–orbit coupling, which would split Au 5d."], "caution": "Some of these results are doubtful; see the notes after them.", "values": {"filled_shells": {"Ag 4d": {"electrons_per_atom": 9.9, "centre_eV": -4.89, "lower_mark_eV": -5.8, "upper_mark_eV": -3.5}, "Au 5d": {"electrons_per_atom": 9.8, "centre_eV": -4.52, "lower_mark_eV": -5.6, "upper_mark_eV": -3.4}}, "states_at_the_fermi_level_per_eV_per_atom": 0.3, "mean_states_per_eV_per_atom_in_ranges_from_the_fermi_level": {"−1.5 to 0 eV": 0.27, "−0.3 to 0 eV": 0.28, "0 to 0.3 eV": 0.33, "0 to 1.5 eV": 0.55}, "shares_at_the_fermi_level_percent": {"Sr 4d": 39, "Au 5d": 5, "Ag 4d": 2, "the rest": 54}, "states_at_the_fermi_level_per_eV_per_atom_of_its_element": {"Sr 4d": 0.35, "Ag 4d": 0.025, "Au 5d": 0.038}}, "structure": {"cell": {"a": 7.573, "b": 4.759, "c": 8.276, "beta": 90.48}, "sites": [["Sr", "1a", 0, 0, 0], ["Sr", "1a", 0.4944, 0, 0.0834], ["Sr", "1b", 0.0078, 0.5, 0.5773], ["Sr", "1b", 0.5043, 0.5, 0.4917], ["Ag", "1a", 0.3204, 0, 0.7052], ["Ag", "1a", 0.8131, 0, 0.3712], ["Ag", "1b", 0.6871, 0.5, 0.8695], ["Au", "1a", 0.2109, 0, 0.3834], ["Au", "1a", 0.7162, 0, 0.6964], ["Au", "1b", 0.2029, 0.5, 0.2027], ["Au", "1b", 0.2902, 0.5, 0.8738], ["Au", "1b", 0.7873, 0.5, 0.1959]], "relaxed_in": "r²SCAN", "starting_structure": "a guess, made by putting other elements into another crystal's structure, and relaxing or resizing it with learned potentials"}, "ground_state": {"method": "r²SCAN", "program": "our DFT code", "energy_above_hull_meV_per_atom": 0, "magnetic_order": "none"}, "notes_on_the_results": {"notes": ["Within 1.5 eV of the Fermi level the density of states, per eV and atom and averaged over about 0.1 eV, is highest (0.72) at +1.15 eV. Within 1.5 eV of the Fermi level it is lowest (0.22) at −0.40 eV.", "The rest of the states lies in shells that aren't named, such as most elements' outer s, or in no orbital, as between the atoms. At the Fermi level it is so large that the named shells are a poor description. Most metals' empty p shells aren't projected on, so their neighbours' counts and shares take in part of that weight."]}, "run_times": {"this_property": ["Our DFT code, r²SCAN single point with density of states, 2 runs (12 atoms, 200 k-points, 1,008-point k-mesh for the density of states): 2.1 min each on 16 vCPUs (AMD EPYC).", "Of these, the runs added for the analysis of the shells (methods run: r²SCAN) used 34 vCPU-minutes.", "Of these, the runs added for the analysis of the Fermi level (methods run: r²SCAN) used 34 vCPU-minutes.", "A calculation may also rest on runs that weren't added for it."]}}